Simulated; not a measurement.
{"formula": "CaB4Se7", "space_group": "Pmn2_1", "property": "band gap", "method": {"name": "HSE06, without phonons or spin–orbit coupling, but for the values that name the coupling", "program": "dft", "known_error": "In our tests on 150 semiconductors to which it gave 1 to 4 eV, HSE06 missed the measured gap by 0.3 eV on average, and was up to about 1 eV too narrow in ionic ones."}, "notes": ["HSE06's band edges were sought on its k-mesh, at points where the ground state's bands lie at or near their edges, and where its own levels pointed to a narrower gap. So a place that symmetry doesn't fix is usually taken from those bands, and is only rough.", "In our tests on 16 gaps under 4 eV, HSE06 with the coupling was 0.2 eV narrower than measured on average, and it can be 1 eV narrower in an ionic crystal.", "Coordinates of k are in the reciprocal axes of the conventional cell."], "caution": "The crystal's structure or ground state is in some doubt; see the notes after the results.", "structure": {"cell": {"a": 14.023, "b": 5.832, "c": 5.645}, "sites": [["Ca", "2a", 0, 0.1398, 0], ["B", "4b", 0.1236, 0.6678, 0.314], ["B", "4b", 0.2481, 0.1718, 0.3305], ["Se", "2a", 0, 0.8234, 0.4359], ["Se", "4b", 0.1235, 0.7125, -0.0484], ["Se", "4b", 0.1229, 0.3299, 0.414], ["Se", "4b", 0.2434, 0.8333, 0.4508]], "relaxed_in": "r²SCAN", "starting_structure": "a guess, made by putting other elements into a known structure and scaling its cell"}, "values": {"band_gap_eV": 3.16, "gap_type": "indirect, but nearly direct", "valence_top_at": "Γ", "conduction_bottom_at": "near k = (0, 0.13, 0)", "least_direct_gap_eV": 3.18, "least_direct_gap_at": "Γ", "band_gap_with_spin_orbit_eV": 3.06}, "ground_state": {"method": "r²SCAN", "program": "dft", "energy_above_hull_meV_per_atom": 83, "band_gap_eV": 2.63, "magnetic_order": "none"}, "notes_on_the_results": {"notes": ["At their nearest, the two edges' k-points lie 0.14 Å⁻¹ apart.", "The gap with spin–orbit coupling is HSE06's, less the 0.10 eV that the coupling takes from the gap in r²SCAN on this structure.", "The remaining notes are on the crystal's structure and ground state.", "The crystal's relaxation moved far from the starting structure."]}, "run_times": {"this_property": ["HSE06 single point with band energies (24 atoms, 24 k-points, bands at 8 k-points): 43 s on 32 vCPUs (AMD EPYC).", "r²SCAN+SOC single point with band energies (24 atoms, 24 k-points, with a search for the band edges over many further k-points): 2.5 min on 16 vCPUs (AMD EPYC).", "Together these used 62 vCPU-minutes.", "Of these, the runs added for a study of the band edges with spin–orbit coupling (methods run: r²SCAN+SOC) used 39 vCPU-minutes.", "A calculation may also rest on runs that weren't added for it."]}}